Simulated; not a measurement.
{"formula": "VPt5Ge", "space_group": "P4/mmm", "property": "magnetic ground state among collinear orders", "method": {"name": "r²SCAN", "program": "dft", "known_error": "On metals of V to Ni other than oxides and halides in our tests, it told rightly whether a magnet has a net moment or is an antiferromagnet in 82 of 96, made strong magnets' net moments 14% too large on average, and gave moments to 13 of 22 that have no magnetic order. Its competing phases and elements may have used one too. Put on one zero, their energies agreed within 0.13 meV per atom in nine of ten, but about one magnetic run in fifty ended in another state."}, "notes": ["The moments are spins alone, and a site's is that within a sphere whose radius is about 0.4 of its atom's shortest bond.", "A label such as Pt1 counts that element's sites, in the structure's order.", "The values with spin–orbit coupling rest on a further run, with no atom moved and the spins started along c. All the others leave it out.", "The polarisation is averaged over about 0.1 eV.", "Moments that are too large can reverse the polarisation's sign, as they do in iron.", "In our tests r²SCAN made most magnetic metals' net moments too large, a few by over half. A weak moment can be several times too large, and even a large one may not be real."], "caution": "Some of these results are doubtful; see the notes after them.", "structure": {"cell": {"a": 3.945, "c": 7.001}, "sites": [["V", "1a", 0, 0, 0], ["Pt", "1c", 0.5, 0.5, 0], ["Pt", "4i", 0, 0.5, 0.2745], ["Ge", "1d", 0.5, 0.5, 0.5]], "relaxed_in": "r²SCAN", "starting_structure": "a guess, made by putting other elements into another crystal's structure, and relaxing or resizing it with learned potentials"}, "values": {"magnetic_order": "ferromagnetic", "kind_of_order_is_decided_in_this_method": false, "net_moment_μB_per_formula_unit": 1.33, "magnetisation_T": 0.14, "site_moments_μB": {"V": 1.48, "Pt1": -0.06}, "spin_polarisation_at_fermi_level_percent": 51, "with_spin_orbit": {"sizes_of_spin_moments_μB": {"V": 1.51}, "net_spin_moment_μB_per_formula_unit": 1.4}, "without_it_on_the_same_k_points": {"sizes_of_spin_moments_μB": {"V": 1.52}, "net_spin_moment_μB_per_formula_unit": 1.41}, "list_of_orders": [{"order": "parallel spins", "energy_meV_per_magnetic_atom": 0}, {"order": "spins opposed in none of the V–V pairs at 3.94 Å and all at 7.00 Å", "energy_meV_per_magnetic_atom": 5.5}, {"order": "spins opposed in all of the V–V pairs at 3.94 Å and all at 7.00 Å", "energy_meV_per_magnetic_atom": 22}, {"order": "spins opposed in all of the V–V pairs at 3.94 Å and half at 7.00 Å", "energy_meV_per_magnetic_atom": 31}]}, "ground_state": {"method": "r²SCAN", "program": "dft", "energy_above_hull_meV_per_atom": 0}, "notes_on_the_results": {"notes": ["By their coarse meshes of k-points, the list's energies can be several meV off.", "The magnetic order is undecided, since the lowest states are too close to rank with confidence. One of them has opposed spins and no net moment, and the values are for another.", "This is the lowest state found from eight collinear starts. The list's distances and energies, per V, are from rougher runs with fewer k-points, on the structure relaxed from parallel spins. With the full k-points, and relaxed only where that promised a gain, the best other state lies 3.4 meV per V higher. The list leaves out further states, from +34 up."]}}